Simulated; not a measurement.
{"series": "Wet etching by HF₂⁻ with NH₄⁺, with 3 further water molecules: Si–NHSiH₃, with NH₂ or OH on the centre", "what_changes": "the number of OH groups on the centre", "about": "These values are gathered from the members' own records, and the series may have further members that aren't given here. A pair of members is compared in the methods that have both. The methods disagree on it if two put it in opposite orders, each by more than any stated margin, and it's otherwise too close to tell if one is within that margin. Signs are counted likewise. A percentage is null where the mean size is within the margin. Agreement between methods doesn't show that they're right.", "quantities": [{"quantity": "the free-energy barrier at 25 °C, in kJ/mol, as the largest rise from the separate reactants, their complex or an intermediate", "methods_and_checks": ["Each cluster is a free molecule, whose name gives the bond that breaks after a dash, or as atoms 1 and 2 of its SMILES, and one step's rate isn't a film's etch rate. The functionals' values are def2-TZVPD single points by PySCF 2.15.1, in SMD water unless another continuum is named, on B3LYP-D4's structures, which a learned potential proposed, and with B3LYP-D4's vibrations. Any CCSD(T) is Psi4 1.11's DLPNO, with MP2's correction to the basis limit and ωB97M-V's solvation. The separate reactants are the cluster alone, and the etchant with its waters, each at 1 mol/L but for water, which is pure. Every method's barrier is along the path whose top is the lowest found by ωB97M-V, though it may start from a minimum beside that path, and every method's highest free energy is on that same path, which needn't be the lowest by the other methods. These calculations missed their check against measurements. ωB97M-V's barriers are 13 kJ/mol (17%) off on average for molecules in water, and order 49 of 53 clearly different pairs rightly, but its differences are about as far off as the measured ones are large. Against films' etch rates it's 27 kJ/mol (30%) off for Si, Ge and their compounds, and 44 (54%) too low for metals' oxides. It orders only 24 of 35 clear pairs of films rightly, and wrongly makes nitride faster than silica in dilute HF, and Ge slower than Si in H₂O₂.", "The etchant's parts start together, and the cost of bringing them together from a dilute bath is left out."]}, {"quantity": "the path's highest free energy above the separate reactants at 25 °C, in kJ/mol", "methods_and_checks": ["Each cluster is a free molecule, whose name gives the bond that breaks after a dash, or as atoms 1 and 2 of its SMILES, and one step's rate isn't a film's etch rate. The functionals' values are def2-TZVPD single points by PySCF 2.15.1, in SMD water unless another continuum is named, on B3LYP-D4's structures, which a learned potential proposed, and with B3LYP-D4's vibrations. Any CCSD(T) is Psi4 1.11's DLPNO, with MP2's correction to the basis limit and ωB97M-V's solvation. The separate reactants are the cluster alone, and the etchant with its waters, each at 1 mol/L but for water, which is pure. Every method's barrier is along the path whose top is the lowest found by ωB97M-V, though it may start from a minimum beside that path, and every method's highest free energy is on that same path, which needn't be the lowest by the other methods. These calculations missed their check against measurements. ωB97M-V's barriers are 13 kJ/mol (17%) off on average for molecules in water, and order 49 of 53 clearly different pairs rightly, but its differences are about as far off as the measured ones are large. Against films' etch rates it's 27 kJ/mol (30%) off for Si, Ge and their compounds, and 44 (54%) too low for metals' oxides. It orders only 24 of 35 clear pairs of films rightly, and wrongly makes nitride faster than silica in dilute HF, and Ge slower than Si in H₂O₂.", "The etchant's parts start together, and the cost of bringing them together from a dilute bath is left out."], "members": [{"member": "Si(NH₂)₃–NHSiH₃", "ωB97M-V": 16.3, "PBE0-D3(BJ)": 20.9, "r²SCAN-D4": 10.3, "LC-ωPBE-D3(BJ)": 16.5, "ωB97M-V in C-PCM": 36.0}, {"member": "Si(NH₂)₂(OH)–NHSiH₃", "ωB97M-V": 25.7, "PBE0-D3(BJ)": 22.4, "r²SCAN-D4": 15.5, "LC-ωPBE-D3(BJ)": 23.9, "ωB97M-V in C-PCM": 34.5}, {"member": "Si(NH₂)(OH)₂–NHSiH₃", "ωB97M-V": 23.8, "PBE0-D3(BJ)": 23.4, "r²SCAN-D4": 14.7, "LC-ωPBE-D3(BJ)": 21.6, "ωB97M-V in C-PCM": 33.2}, {"member": "Si(OH)₃–NHSiH₃", "ωB97M-V": 47.5, "PBE0-D3(BJ)": 52.5, "r²SCAN-D4": 47.1, "LC-ωPBE-D3(BJ)": 54.0, "ωB97M-V in C-PCM": 52.3}], "agreement": {"margin": 4.0, "all methods": {"on_each_member's_sign": {"agree": 4, "disagree": 0}, "on_each_pair's_order": {"agree": 3, "disagree": 0, "too_close_to_tell": 3}}, "PBE0-D3(BJ) against ωB97M-V": {"on_each_member's_sign": {"agree": 4, "disagree": 0}, "on_each_pair's_order": {"agree": 3, "disagree": 0, "too_close_to_tell": 3}, "mean_difference": 1.47, "mean_absolute_difference_as_percent_of_the_mean_size": 11.7, "mean_absolute_difference_in_changes_between_members_as_percent_of_their_mean_size": 31.3}, "r²SCAN-D4 against ωB97M-V": {"on_each_member's_sign": {"agree": 4, "disagree": 0}, "on_each_pair's_order": {"agree": 5, "disagree": 0, "too_close_to_tell": 1}, "mean_difference": -6.42, "mean_absolute_difference_as_percent_of_the_mean_size": 22.7, "mean_absolute_difference_in_changes_between_members_as_percent_of_their_mean_size": 34.0}, "LC-ωPBE-D3(BJ) against ωB97M-V": {"on_each_member's_sign": {"agree": 4, "disagree": 0}, "on_each_pair's_order": {"agree": 5, "disagree": 0, "too_close_to_tell": 1}, "mean_difference": 0.675, "mean_absolute_difference_as_percent_of_the_mean_size": 9.4, "mean_absolute_difference_in_changes_between_members_as_percent_of_their_mean_size": 29.4}, "ωB97M-V in C-PCM against ωB97M-V": {"on_each_member's_sign": {"agree": 4, "disagree": 0}, "on_each_pair's_order": {"agree": 3, "disagree": 0, "too_close_to_tell": 3}, "mean_difference": 10.7, "mean_absolute_difference_as_percent_of_the_mean_size": 37.7, "mean_absolute_difference_in_changes_between_members_as_percent_of_their_mean_size": 47.4}}}]}